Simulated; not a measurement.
{"series": "The 180° wall on (010), with the tetragonal pattern kept and the polar layers in register, moving so that each oxygen stays within its own tetrahedron of cations, in HfO₂, with Zr in place of Hf, neutral, at (0, 0, 0) of the non-polar parent's cell", "what_changes": "the biaxial strain", "about": "These values are gathered from the members' own records, and the series may have further members that aren't given here. A pair of members is compared in the methods that have both. The methods disagree on it if two put it in opposite orders, each by more than any stated margin, and it's otherwise too close to tell if one is within that margin. Signs are counted likewise. A percentage is null where the mean size is within the margin. Agreement between methods doesn't show that they're right.", "quantities": [{"quantity": "the defect's binding energy to the wall, in eV", "methods_and_checks": ["Plane-wave PAW DFT at 0 K in the DFT code. The structures are r²SCAN+rVV10's, and the other methods are single points on those, scaled to their own lattices. No measured binding energy was found. In cells of 1.5 to 2.25 times the area, those of 54 cases in wurtzites changed on average by 7% of their mean size (one more took another form), three in PbTiO₃ by 27% and nine in HfO₂ by 23%."], "members": [{"member": "−2%", "r²SCAN": 0.037, "PBEsol": 0.033, "LDA": 0.041}, {"member": "−1%", "r²SCAN": 0.032, "HSE06": 0.024}, {"member": "0%", "r²SCAN": 0.028, "PBEsol": 0.024, "LDA": 0.027, "HSE06": 0.022}, {"member": "+1%", "r²SCAN": 0.023, "PBEsol": 0.021, "LDA": 0.025, "HSE06": 0.018}]}, {"quantity": "the barrier of the step through the defect, as the mean of its two directions, less the clean wall's, in eV", "methods_and_checks": ["Plane-wave PAW DFT at 0 K in the DFT code. The structures are r²SCAN+rVV10's, and the other methods are single points on those, scaled to their own lattices. These barriers are for a periodic cell, and none has been checked against a measurement. In AlN eight defects' effects on one changed by 100% of their mean size, on average, in a cell of twice the area."], "members": [{"member": "−2%", "note": "The LDA's value may leave out a well halfway through the step.", "r²SCAN+rVV10": -0.022, "r²SCAN": -0.028, "PBEsol": -0.018, "LDA": -0.007, "HSE06": -0.023}, {"member": "−1%", "note": "The LDA's value may leave out a well halfway through the step.", "r²SCAN+rVV10": -0.028, "r²SCAN": -0.032, "PBEsol": -0.023, "LDA": -0.016}, {"member": "0%", "note": "The LDA's value may leave out a well halfway through the step.", "r²SCAN+rVV10": -0.033, "r²SCAN": -0.037, "PBEsol": -0.028, "LDA": -0.023, "HSE06": -0.034}, {"member": "+1%", "note": "The LDA's value may leave out a well halfway through the step.", "r²SCAN+rVV10": -0.038, "r²SCAN": -0.042, "PBEsol": -0.033, "HSE06": -0.039}]}, {"quantity": "the highest climb to pass the defect, in the harder direction, less the clean wall's barrier, in eV", "methods_and_checks": ["Plane-wave PAW DFT at 0 K in the DFT code. The structures are r²SCAN+rVV10's, and the other methods are single points on those, scaled to their own lattices. These barriers are for a periodic cell, and none has been checked against a measurement. In AlN eight defects' effects on one changed by 100% of their mean size, on average, in a cell of twice the area."], "members": [{"member": "−2%", "note": "The LDA's value may leave out a well halfway through the step.", "r²SCAN+rVV10": 0.046, "r²SCAN": 0.042, "PBEsol": 0.037, "LDA": 0.047, "HSE06": 0.027}, {"member": "−1%", "note": "The LDA's value may leave out a well halfway through the step.", "r²SCAN+rVV10": 0.039, "r²SCAN": 0.036, "PBEsol": 0.031, "LDA": 0.039, "HSE06": 0.024}, {"member": "0%", "note": "The LDA's value may leave out a well halfway through the step.", "r²SCAN+rVV10": 0.033, "r²SCAN": 0.031, "LDA": 0.032, "HSE06": 0.023}, {"member": "+1%", "note": "The LDA's value may leave out a well halfway through the step.", "r²SCAN+rVV10": 0.028, "r²SCAN": 0.025, "PBEsol": 0.023, "LDA": 0.028, "HSE06": 0.019}]}]}